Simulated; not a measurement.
{"property": "local vibrational modes of a defect", "host": "4H-SiC", "formula": "SiC", "defect": "C on a site of Si paired with Ga on a site of Si", "symbol": "C_Si–Ga_Si", "charge": "0", "space_group_of_the_host": "P6_3mc", "series": ["Local modes of C on a site of Si paired with another defect, in 4H-SiC", "Local modes of C_Si–Ga_Si in 4H-SiC, by charge", "Local modes of C_Si–Ga_Si(0) across hosts"], "method": "Every value is calculated by DFT, and not measured, in the plane-wave PAW program VASP 6.6.1, and is in the meta-GGA r²SCAN unless it's under another method's name. The cell has 96 sites, on the lattice of r²SCAN in our DFT code, with one mean-value k-point, a cutoff of 500 eV and the PAW files C_GW_new, Ga_d_GW and Si. Each run began with a rough one in PBEsol. The form and spin that it starts from were the lowest at this charge in HSE06, in a search of many sites, shapes and spins in our DFT code, on an earlier build, in which this charge is stable for some Fermi levels. That leaves out states whose carrier spreads into the host's bands. Such a search misses a lower form in about 4% of cases. r²SCAN relaxed that start, and moved the light atom (C#1) by ±0.02 Å along three axes. The other force constants began as the perfect supercell's in r²SCAN, with guessed springs for new bonds. Those that a local mode needs were then calculated, by further moves along it, until at least 95% of it lay along calculated moves. That analysis is by our own code. To compare methods, the screened hybrid HSE06 and the GGAs PBEsol and RPBE were each set to relax the defect in that cell, and to move it there along the highest of those modes, up to three (only the highest of a degenerate set), allowing for a small change in their shape. All keep that one lattice. Each method's own would change its values. There is no dispersion term, spin–orbit coupling, temperature or zero-point expansion of the lattice.", "lab_check": "For modes of heavier atoms, r²SCAN passed a check against 45 measured lines in semiconductors, with none in an oxide. It found no mode for one. Its harmonic values of the rest were 2.0% off on average and 9% at worst, and its changes between defects in one host were 8% off, with the right sign in 269 of the 270 that were over 3%. HSE06 was about 2% off, and PBEsol and RPBE 3 to 4% too low. Over both H and heavier atoms, 45 isotope shifts were 4.6% off. Most of the measured lines were read in abstracts, reviews and tables, and no mode in a gap of the host's bands was among them.", "known_error": "In 95 defects in oxides, nitrides and other crystals with wide gaps, a cell of about twice this size changed local modes by 0.5% on average and 2.6% at most, but for one that relaxed otherwise. A 2×2×2 k-mesh changed those of about 120 defects by 0.2% on average and 3% at most. Harder PAW files at 950 eV changed 115 defects' modes by 0.5% on average and 7% at most. Moving every atom changed three defects' by at most 0.2%. A mode near a band's edge can count as local in one cell and not in another, and one can be missed if it's weakly localised, above all in a gap, or if it lies mostly on a displaced neighbour. Under 1,000 cm⁻¹ HSE06's values, which come from its forces, are now and then rough. ", "definitions": "A local mode here lies outside the perfect crystal's phonon bands (over 1% above their top, or in a gap and 2.5% clear of them), and has at least 30% of its kinetic energy on the light atoms and their neighbours. The defect's other atoms may have modes of their own, which are given apart, and only where they were calculated and lie over 2% above the bands. The point group is that of the atoms within about 3 Å of the defect, to 0.05 Å. Modes that it makes degenerate are given as one, at their mean, since the cell's shape and its k-points can split them, and can lower the point group too. Wavenumbers are harmonic unless they're called anharmonic, and are for each element's commonest isotope. Whether a mode shows in infrared absorption or Raman scattering isn't calculated. A light atom's force constants and own wavenumbers are with every other atom held, along its three principal axes, and aren't lines of a spectrum. Its quartiles are those of the wavenumbers among which its kinetic energy along that axis is shared once all atoms move. Inside the host's bands these are rough, since they rest mostly on the perfect crystal's force constants, and are no sharp lines. A small v is a vacancy.", "notes": ["HSE06 has no value for a mode that may mix strongly with others in that method, or that it found unstable."], "structure_in_r²SCAN": {"shape": "One C lies on a 4-fold site of Si, with 4 C at 1.61 to 1.69 Å. One Ga lies on a 4-fold site of Si, with 4 C at 1.97 to 2.10 Å. Those two atoms are 3.09 Å apart.", "point_group": "Cs", "atoms_Å": {"C#1": "0.000 0.000 0.000", "C#2": "0.010 -0.099 1.611", "C#3": "-1.371 0.801 -0.559", "C#4": "1.371 0.799 -0.561", "C#5": "0.001 -1.585 -0.574", "Ga#6": "-0.011 1.790 2.519"}, "largest_force_left_eV/Å": 0.008}, "electrons_in_r²SCAN": {"net_spin_μB": 1, "moments_in_the_atoms'_spheres_μB": {"C#2": 0.16}, "least_gap_within_one_spin_at_the_k_point_eV": 0.39, "energies_of_other_net_spins_above_it_unrelaxed_eV": {"3 μB": 3.1}}, "top_of_the_host's_phonon_bands_in_r²SCAN": "956 cm⁻¹, from the force constants of a perfect cell of 160 sites. Those lack the long-range field of the longest longitudinal optical waves, which may lie higher, or in a gap. Without that field a gap among the optical bands can also close, and a mode in it then isn't listed.", "local_modes": [{"r²SCAN_wavenumber_cm⁻¹": 702, "degeneracy": 1, "lies": "in the gap between the host's phonon bands, from 627 to 740 cm⁻¹", "motion": "It's mostly a motion of other atoms, with under a tenth of its kinetic energy on C#1.", "shares_of_its_kinetic_energy": {"C#3": 0.24, "C#4": 0.15, "C#5": 0.14, "C#1": 0.07, "C#2": 0.03}, "moves_for_a_longest_of_1": {"C#1": "0.03 -0.16 0.51", "C#2": "0.16 0.19 -0.23", "C#3": "-0.91 0.41 -0.07", "C#4": "0.70 0.36 -0.19", "C#5": "0.01 -0.78 0.07"}, "changes_of_bonds_with_those_moves": {"C#1–C#2": -0.76, "C#1–C#4": 1.03, "C#1–C#3": 1.23, "C#1–C#5": 0.73}, "isotopes_in_r²SCAN": [{"change": "¹³C in place of ¹²C at C#1", "wavenumber_cm⁻¹": 700, "shift_cm⁻¹": -1.9}], "by_method_cm⁻¹": {"r²SCAN": 702, "HSE06": 730, "PBEsol": 714, "RPBE": 713}, "methods'_range_as_%_of_their_mean": 3.9}, {"r²SCAN_wavenumber_cm⁻¹": 670, "degeneracy": 1, "lies": "in the gap between the host's phonon bands, from 627 to 740 cm⁻¹", "shares_of_its_kinetic_energy": {"C#3": 0.3, "C#4": 0.29, "C#1": 0.14}, "moves_for_a_longest_of_1": {"C#1": "0.69 -0.07 -0.04", "C#2": "0.17 -0.05 0.05", "C#3": "-0.73 0.58 -0.37", "C#4": "-0.68 -0.57 0.41", "C#5": "0.10 0.15 0.05"}, "changes_of_bonds_with_those_moves": {"C#1–C#4": -1.5, "C#1–C#3": 1.57, "C#1–C#5": -0.24}, "isotopes_in_r²SCAN": [{"change": "¹³C in place of ¹²C at C#1", "wavenumber_cm⁻¹": 667, "shift_cm⁻¹": -3.5}], "by_method_cm⁻¹": {"r²SCAN": 670, "HSE06": 715, "PBEsol": 692, "RPBE": 688}, "methods'_range_as_%_of_their_mean": 6.5}, {"r²SCAN_wavenumber_cm⁻¹": 662, "degeneracy": 1, "lies": "in the gap between the host's phonon bands, from 627 to 740 cm⁻¹", "motion": "It's mostly a motion of other atoms, with under a tenth of its kinetic energy on C#1.", "shares_of_its_kinetic_energy": {"C#5": 0.41, "C#4": 0.13, "C#2": 0.06, "C#3": 0.06, "C#1": 0.05}, "moves_for_a_longest_of_1": {"C#1": "0.00 0.33 -0.08", "C#2": "0.05 0.36 -0.11", "C#3": "0.24 -0.29 -0.03", "C#4": "-0.43 -0.35 0.04", "C#5": "-0.01 -0.97 -0.24"}, "changes_of_bonds_with_those_moves": {"C#1–C#4": -0.72, "C#1–C#3": -0.5, "C#1–C#5": 1.28}, "isotopes_in_r²SCAN": [{"change": "¹³C in place of ¹²C at C#1", "wavenumber_cm⁻¹": 661, "shift_cm⁻¹": -1.0}, {"change": "¹³C in place of ¹²C at C#5", "wavenumber_cm⁻¹": 651, "shift_cm⁻¹": -11.0}], "by_method_cm⁻¹": {"r²SCAN": 662, "PBEsol": 692, "RPBE": 684}, "methods'_range_as_%_of_their_mean": 4.5}], "light_atoms_in_r²SCAN": [{"atom": "C#1", "neighbours_Å": {"C#2": 1.615, "C#4": 1.683, "C#3": 1.683, "C#5": 1.686}, "principal_axes": [{"axis": "-0.13 0.13 -0.98", "force_constant_eV/Å²": 23.4, "own_wavenumber_cm⁻¹": 727, "quartiles_cm⁻¹": [560, 700, 880]}, {"axis": "0.98 -0.12 -0.15", "force_constant_eV/Å²": 19.8, "own_wavenumber_cm⁻¹": 671, "quartiles_cm⁻¹": [590, 610, 790]}, {"axis": "0.14 0.98 0.11", "force_constant_eV/Å²": 17.1, "own_wavenumber_cm⁻¹": 623, "quartiles_cm⁻¹": [570, 600, 640]}]}], "bonds_by_method_Å": {"C#1–C#2": {"r²SCAN": 1.615, "HSE06": 1.601, "PBEsol": 1.611, "RPBE": 1.613}}, "host_crystal": {"primitive_cell_Å": ["3.0779 0.0000 0.0000", "-1.5390 2.6655 0.0000", "0.0000 0.0000 10.0772"], "supercell_matrices": {"96 sites": [[4, 2, 0], [-2, 2, 0], [1, 2, 1]]}}, "run_times": ["r²SCAN relaxation, force constants and local modes, in VASP, in the small cell (96 atoms): 6,187 s on 16 vCPUs (AMD EPYC).", "HSE06 relaxation and displacements, in VASP, in the small cell (96 atoms): 3,784 s on 32 vCPUs (AMD EPYC).", "PBEsol relaxation and displacements, in VASP, in the small cell (96 atoms): 548 s on 16 vCPUs (AMD EPYC).", "RPBE relaxation and displacements, in VASP, in the small cell (96 atoms): 719 s on 16 vCPUs (Intel Xeon).", "r²SCAN single point at another spin, in VASP, in the small cell (96 atoms): 118 s on 16 vCPUs (AMD EPYC)."]}